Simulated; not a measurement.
{"property": "nucleation of a metal on a surface: a small cluster, flat against heaped", "metal": "Sn", "atoms": 2, "substrate": "α-cristobalite SiO₂(101) with 4.9 F per nm²", "series": ["Sn clusters on α-cristobalite SiO₂(101) with 4.9 F per nm², by the number of atoms", "Clusters of 2 atoms on α-cristobalite SiO₂(101) with 4.9 F per nm², by the metal", "Clusters of 2 Sn atoms, by the substrate"], "slab": "The slab was cut from the bulk crystal, with two sheets of tetrahedra. Its lowest layers are held at the bulk's places, and their cut bonds are capped with H. Its top was annealed with the learned potential PET-MAD-S 1.6, and r²SCAN+rVV10 then chose among several forms. Its cell has 104 atoms.", "method": "Plane-wave PAW DFT, with a dipole correction, a 2×2 k-mesh and 0.03 eV of Gaussian smearing, from which the energies are extrapolated to none. r²SCAN+rVV10 (cutoff 570 eV) chose the structures. PBEsol (510 eV) and rev-vdW-DF2 (510 eV) relaxed those again wherever they give a value, with no wider search. All are on r²SCAN+rVV10's lattice. HSE06+D3(BJ) (510 eV) gives single points on r²SCAN+rVV10's structures. In the DFT code each final energy had a search for lower electronic states with collinear spins, which doesn't try every magnetic order. There is no spin–orbit, zero-point or thermal term, and no vibrations were calculated. The free atom is in each method's lowest state, which needn't be the real atom's.", "search": "The learned potentials PET-MAD-S v1.6.0 and PET-OMat-S v1.0.0 (with D3) and a third one relaxed 350 random, grown and altered starts, and any that split or came within 4.3 Å of its periodic image was dropped. r²SCAN+rVV10 at 450 eV on a 1×1 k-mesh shifted off Γ began to relax 14 of their low structures, and went on with 8, of which 4 had the full settings. A potential also chose some of the relaxations' steps, but every structure here ends on DFT's own forces (at most 0.06 eV/Å, or 0.08 in the other relaxed methods).", "definitions": "A cluster is heaped if an atom sits on top of others, or stands over 1.2 Å above one and clearly further from the slab, so an upright one counts. Any other is called flat, and can be tilted, puckered or even three-dimensional. Either may be a saddle. One under which a bond of the slab has parted counts apart, as reacted. Reactions, alloying and defects weren't searched for. But for their difference, the energies are of the lower of flat and heaped, and a positive binding is a gain.", "known_errors": "This method missed our own marks against measurements. In r²SCAN+rVV10, dimers' binding on metals had a median error of 47% (0.09 eV; always guessing the measured median gives 34%), too strong in 6 of 14, with the right sign in 10 of 11 changes over 0.1 eV. Lone atoms' binding, nearly all on metals, had a median error of 26% (0.53 eV; always guessing the measured median gives 15%), too strong in 21 of 26, with the right sign in 48 of 62 changes over 0.1 eV. Whether the flat cluster of six is the lower gave the observed wetting in 50 of 59 pairs, and wrongly said 'wets' in 9 and 'does not wet' in 0, while guessing that metals alone are wetted gets 50. No nitride, silica or passivated face was among these. A search of twice the effort from another seed, on 25 random pairs of this sort, ended over 0.1 eV lower for 8 of 129 structures and as much higher for 1 (by at most 1.2 eV, or 11% of that one's binding against free atoms). It found 6 forms that the first hadn't, and missed 3. With a denser mesh (and a metal one layer thicker) or a wider sheet, the binding per atom of 12 clusters of four against free atoms moved by at most 0.09 eV (2%). Heaped less flat moved by at most 0.11 eV (10% of its mean size), but for one case whose new search missed the lowest heap, by 2.0 eV.", "doubts": ["Some of these results are doubtful; see the notes after them."], "note": "Its flat form's atoms differ in height by 1.1 Å, so that form isn't a level layer.", "energies_eV": {"heaped less flat, for the whole cluster (positive if flat is lower)": {"r²SCAN+rVV10": 0.01, "PBEsol": -0.01, "rev-vdW-DF2": 0.01, "HSE06+D3(BJ)": 0.03}, "binding per atom, against lone adatoms": {"r²SCAN+rVV10": 1.13, "PBEsol": 1.3, "rev-vdW-DF2": 1.19, "HSE06+D3(BJ)": 1.1}, "binding of the last atom, against a lone adatom": {"r²SCAN+rVV10": 2.25, "PBEsol": 2.61, "rev-vdW-DF2": 2.38, "HSE06+D3(BJ)": 2.21}, "binding per atom, against free atoms": {"r²SCAN+rVV10": 1.42, "PBEsol": 1.47, "rev-vdW-DF2": 1.45, "HSE06+D3(BJ)": 1.46}}, "agreement_on_the_sign": {"heaped less flat, for the whole cluster (positive if flat is lower)": "too close to tell, as a value is within 0.05 eV of zero", "binding per atom, against lone adatoms": "all 4 methods agree"}, "structures_in_r²SCAN+rVV10": {"surface_cell_ang": [[12.86, 0.0], [-2.05, 12.69]], "flat": {"shape": "a line", "raised_atoms": 0, "distances_between_neighbours_ang": [2.76], "each_atom's_nearest_in_the_slab_ang": ["F 3.96", "O 3.45"], "heights_over_the_clean_slab's_highest_atom_but_H_ang": [2.49, 1.44], "largest_move_of_a_slab_atom_but_H_ang": 0.05, "bader_charge_e": 0.09, "atoms'_Hirshfeld_moments_muB": [1.0, 0.9], "moment_of_the_cell_muB": 2.0, "highest_filled_and_lowest_empty_level_on_the_mesh_from_the_vacuum_eV": [-4.62, -3.84], "binding_within_the_cluster_lifted_off_and_frozen_eV": 2.56, "binding_of_that_frozen_cluster_to_the_slab_eV": 0.29, "distance_to_its_periodic_image_ang": 10.4, "atoms_from_its_middle_ang": ["Sn -0.35 1.23 0.52", "Sn 0.35 -1.23 -0.52"], "nearest_slab_atoms_ang": ["O -1.44 -0.44 -3.37", "F 2.60 0.62 -2.44", "F -2.94 -1.97 -1.96", "O 1.02 -0.33 -4.30"]}, "heaped": {"shape": "a line", "raised_atoms": 1, "distances_between_neighbours_ang": [2.75], "each_atom's_nearest_in_the_slab_ang": ["F 4.44", "F 3.51"], "heights_over_the_clean_slab's_highest_atom_but_H_ang": [3.17, 1.42], "largest_move_of_a_slab_atom_but_H_ang": 0.04, "bader_charge_e": 0.08, "atoms'_Hirshfeld_moments_muB": [1.0, 0.9], "moment_of_the_cell_muB": 2.0, "highest_filled_and_lowest_empty_level_on_the_mesh_from_the_vacuum_eV": [-4.66, -3.85], "binding_within_the_cluster_lifted_off_and_frozen_eV": 2.56, "binding_of_that_frozen_cluster_to_the_slab_eV": 0.28, "distance_to_its_periodic_image_ang": 11.1, "atoms_from_its_middle_ang": ["Sn -0.62 0.86 0.88", "Sn 0.62 -0.86 -0.88"], "nearest_slab_atoms_ang": ["F 2.75 1.20 -2.76", "O -1.25 0.14 -3.70", "F -2.76 -1.39 -2.29", "O 1.20 0.25 -4.65", "F 0.95 -4.58 -2.29"]}}, "states_in_HSE06+D3(BJ)": {"flat": {"moment_of_the_cell_muB": 2.0, "highest_filled_and_lowest_empty_level_on_the_mesh_from_the_vacuum_eV": [-4.83, -3.63]}, "heaped": {"moment_of_the_cell_muB": 2.0, "highest_filled_and_lowest_empty_level_on_the_mesh_from_the_vacuum_eV": [-4.88, -3.66]}, "clean slab": {"band_edges_from_the_vacuum_on_a_2x2_mesh_through_Gamma_eV": [-10.29, -2.06]}, "D3's_part_of_heaped_less_flat_which_can_jump_with_coordination_eV": 0.06}, "lone_adatom": {"binding_against_the_free_atom_eV": {"r²SCAN+rVV10": 0.3, "PBEsol": 0.16, "rev-vdW-DF2": 0.26, "HSE06+D3(BJ)": 0.36}, "in_r²SCAN+rVV10": {"each_atom's_nearest_in_the_slab_ang": ["F 2.73"], "heights_over_the_clean_slab's_highest_atom_but_H_ang": [1.54], "largest_move_of_a_slab_atom_but_H_ang": 0.04, "bader_charge_e": 0.06, "atoms'_Hirshfeld_moments_muB": [1.8], "moment_of_the_cell_muB": 2.0, "highest_filled_and_lowest_empty_level_on_the_mesh_from_the_vacuum_eV": [-4.48, -3.56]}}, "free_atom's_unpaired_electrons": {"r²SCAN+rVV10": 2.0, "PBEsol": 2.0, "rev-vdW-DF2": 2.0, "HSE06+D3(BJ)": 2.0}, "clean_slab_in_r²SCAN+rVV10": {"band_edges_from_the_vacuum_on_a_2x2_mesh_through_Gamma_eV": [-9.39, -2.32]}, "notes_on_the_results": {"doubts": ["The program questioned the state or energy of the free atom in PBEsol (fractionally_occupied_shell) and the free atom in rev-vdW-DF2 (fractionally_occupied_shell)."]}, "run_times": ["relaxations with a learned potential, and not DFT, 6 runs (105 to 106 atoms): 1 to 7 s each on one shared H100.", "search for a cluster's structures on the learned potential PET-MAD-S v1.6.0, 2 runs (105 to 106 atoms): 326 to 585 s each on 8 vCPUs (AMD EPYC).", "search for a cluster's structures on the learned potential PET-OMat-S v1.0.0, 2 runs (105 to 106 atoms): 355 to 771 s each on 8 vCPUs (AMD EPYC).", "r²SCAN+rVV10 points of a first look at a cluster, in the DFT code, 11 runs (105 to 106 atoms): 129 to 411 s each on 8 vCPUs (AMD EPYC, AMD EPYC 9755, Intel Xeon).", "r²SCAN+rVV10 points of a first look at a cluster (first steps chosen on PET-MAD-S v1.6.0, corrected to them), in the DFT code, 4 runs (105 to 106 atoms): 128 to 307 s each on 8 vCPUs (AMD EPYC, AMD EPYC 9755).", "r²SCAN+rVV10 points of a first look at a cluster (first steps chosen on PET-OMat-S v1.0.0, corrected to them), in the DFT code, 7 runs (105 to 106 atoms): 138 to 374 s each on 8 vCPUs (AMD EPYC, AMD EPYC 9755, Intel Xeon).", "r²SCAN+rVV10 points that relax a cluster, in the DFT code, 10 runs (105 to 106 atoms): 151 to 518 s each on 8 vCPUs (AMD EPYC, AMD EPYC 9755, Intel Xeon).", "r²SCAN+rVV10 points that relax a cluster (first steps chosen on PET-MAD-S v1.6.0, corrected to them), in the DFT code, 2 runs (106 atoms): 398 to 478 s each on 8 vCPUs (AMD EPYC).", "r²SCAN+rVV10 points that relax a cluster, with the search for lower states, in the DFT code, 5 runs (105 to 106 atoms): 253 to 1,150 s each on 16 vCPUs (AMD EPYC, Intel Xeon).", "r²SCAN+rVV10 points that relax a cluster, with the search for lower states (first steps chosen on PET-MAD-S v1.6.0, corrected to them), in the DFT code (106 atoms): 710 s on 16 vCPUs (Intel Xeon 6975P-C).", "PBEsol points that relax a cluster, with the search for lower states, in the DFT code, 3 runs (105 to 106 atoms): 208 to 348 s each on 16 vCPUs (AMD EPYC, Intel Xeon, Intel Xeon 6975P-C).", "rev-vdW-DF2 points that relax a cluster, with the search for lower states, in the DFT code, 3 runs (105 to 106 atoms): 389 to 626 s each on 16 vCPUs (AMD EPYC, Intel Xeon).", "HSE06+D3(BJ) single point of a cluster on its slab, with the search for lower states, in the DFT code, 3 runs (105 to 106 atoms): 1,638 to 3,779 s each on 32 vCPUs (AMD EPYC 9755, Intel Xeon).", "r²SCAN+rVV10 single points of a cluster lifted off its slab, with the search for lower states, in the DFT code, 2 runs (2 atoms): 54 to 323 s each on 8 vCPUs (AMD EPYC, Intel Xeon).", "r²SCAN+rVV10 relaxation of a clean slab (104 atoms): 128 s on 16 vCPUs (AMD EPYC).", "test of whether clusters break a slab's bonds, on the learned potential PET-MAD-S v1.6.0 (108 atoms): 275 s on 4 vCPUs (AMD EPYC).", "test of whether clusters break a slab's bonds, on the learned potential PET-OMat-S v1.0.0 (108 atoms): 246 s on 4 vCPUs (AMD EPYC).", "drawing of a cluster's random starts, 14 runs (105 to 110 atoms): 3 to 5 s each on 4 vCPUs (AMD EPYC, Intel Xeon).", "PBEsol relaxation of a clean slab, 2 runs (104 atoms): 28 to 77 s each on 16 vCPUs (AMD EPYC).", "rev-vdW-DF2 relaxation of a clean slab, 2 runs (104 atoms): 52 to 108 s each on 16 vCPUs (AMD EPYC).", "r²SCAN+rVV10 single point of a clean slab, with the search for lower states, in the DFT code (104 atoms): 101 s on 16 vCPUs (AMD EPYC).", "r²SCAN+rVV10 states of a free atom in the DFT code (1 atoms): 113 s on 8 vCPUs (AMD EPYC).", "r²SCAN+rVV10 single point of a clean slab, for its band edges, in the DFT code (104 atoms): 9 s on one H200.", "PBEsol single point of a clean slab, with the search for lower states, in the DFT code (104 atoms): 59 s on 16 vCPUs (AMD EPYC).", "PBEsol states of a free atom in the DFT code (1 atoms): 78 s on 8 vCPUs (AMD EPYC).", "rev-vdW-DF2 single point of a clean slab, with the search for lower states, in the DFT code (104 atoms): 75 s on 16 vCPUs (AMD EPYC).", "rev-vdW-DF2 states of a free atom in the DFT code (1 atoms): 86 s on 8 vCPUs (AMD EPYC).", "HSE06+D3(BJ) single point of a clean slab, with the search for lower states, in the DFT code (104 atoms): 43 s on one H200.", "HSE06+D3(BJ) states of a free atom in the DFT code (1 atoms): 126 s on 8 vCPUs (AMD EPYC).", "HSE06+D3(BJ) single point of a clean slab, for its band edges, in the DFT code (104 atoms): 10 s on one H100."]}